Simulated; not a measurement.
{"material": "P4/nmm SnO(001) on P-1 HfZrO₄(001) [baddeleyite (001)]", "family": "junctions of semiconductors and insulators", "design": {"substrate": "HfZrO4", "film": "SnO", "fit": 1}, "method": "One abrupt interface between two stoichiometric slabs in vacuum, at 0 K, with the film strained to the substrate. Indices are on the axes of each space group's standard setting. Each crystal was relaxed beforehand in r²SCAN+rVV10 in VASP. The learned potential PET-MAD ranked its faces and endings, and with D3 chose the arrangement, and but for magnetic metals and some other magnets set the film's thinning and inner displacements and each slab's far face, which DFT holds as they are. r²SCAN+rVV10 in our DFT code (PAW, 480 eV, dipole correction) relaxed up to 6 Å on each side of the interface, and the same atoms of each slab alone, for up to three pairs of endings. The values are those of the pair with the highest work of separation less the cost of its two cuts, which is the potential's less what the bare slabs gain in DFT. Band edges are those of the unstrained bulk crystals in HSE06, plus any spin–orbit shift from r²SCAN in VASP, lined up by the atoms' potentials in each slab's middle, and followed to the interface along any field there.", "check_against_measurements": {"summary": "The valence offsets were compared with published measurements on 103 pairs, whatever face was measured, and the conduction offsets on 40, many of them derived from measured gaps. They were 0.91 and 0.93 eV off (root mean square). Half of the valence offsets were within 0.38 eV, but 19 missed by over 1 eV, and the worst by 3.9 eV. Sorted afterwards, those with a face that is said to be made neutral by a partly filled plane, or with a warning of a field, did no better than predicting no change, and those with a gap of over 6 eV were about 1.2 eV off. The work and the dipole are unchecked. About a fifth of the library was added after this comparison: most of its magnets, ordered alloys and semimetals, every crystal of over 24 atoms, and those with Pr, Nd or a noble gas.", "properties": {"valence offset": {"bar": "missed, with a mean error in a change of 0.92 eV, against a bar of 0.35 and 1.76 for predicting no change", "least_change_taken_as_resolved": "0.95 eV"}, "conduction offset": {"bar": "missed, with a mean error in a change of 0.70 eV, against a bar of 0.35 and 1.42 for predicting no change", "least_change_taken_as_resolved": "0.95 eV"}}}, "warnings": ["HfZrO₄ is a small ordered cell, which stands for a crystal whose mixed atoms are usually disordered. Its gap and band edges may differ from a random one's by a few tenths of an eV.", "Nothing tests how far the two crystals would react in time, or whether this interface could be grown. Other faces, endings or oxygen contents can give very different values."], "caution": "Some of these results are doubtful; see the notes after them.", "substrate": {"formula": "HfZrO4", "space_group": "P-1", "lattice_lengths_A": [5.118, 5.194, 5.295], "face": "(001)", "cells_in_the_ending": 1, "outer_planes_before_relaxing": "O, ZrO at 0.8 Å, HfO at 1.6 Å, O₂ at 2.5 Å (the cut goes through a plane of O₂, and leaves it partly filled, with O)", "on_the_relaxed_bare_face": "each element's outermost atom lies at a depth of 0.0 Å for O, 0.9 Å for Zr and 1.2 Å for Hf", "hse06_gap_eV": 5.37, "r2scan_rvv10_gap_without_spin_orbit_coupling_eV": 4.29, "spin_orbit_coupling_included": true, "bare_ionisation_energy_eV": 8.3, "bare_electron_affinity_eV": 2.93}, "film": {"formula": "SnO", "space_group": "P4/nmm", "lattice_lengths_A": [3.797, 3.797, 4.771], "face": "(001)", "cells_in_the_ending": 1, "outer_planes_before_relaxing": "Sn, O₂ at 1.2 Å, Sn at 2.3 Å", "on_the_relaxed_bare_face": "each element's outermost atom lies at a depth of 0.0 Å for Sn and 1.2 Å for O", "note": "The lattice lengths are the unstrained crystal's, and the bare levels the strained film's.", "hse06_gap_eV": 0.24, "r2scan_rvv10_gap_without_spin_orbit_coupling_eV": -0.01, "spin_orbit_coupling_included": true, "bare_ionisation_energy_eV": 4.39, "bare_electron_affinity_eV": 4.15}, "fit": "2 cells of SnO(001) on 1 of HfZrO₄(001), with [1-10] along [100], in 26.6 Å² and 88 atoms; the film is strained by −3.3% and −4.7% in the plane and +3.5% along its normal", "values": {"valence_offset_eV": 3.12, "conduction_offset_eV": -2.0, "work_of_separation_J_per_m2": 0.83, "shortest_distance_across_A": 2.94, "interface_dipole_eV": -0.78, "alignment": "straddling (type I), with the lower conduction edge in SnO and the higher valence edge in SnO"}, "standard_errors": {}, "definitions": {"valence_offset_eV": "The film's valence edge less the substrate's.", "conduction_offset_eV": "The film's conduction edge less the substrate's.", "work_of_separation_J_per_m2": "The energy to part the interface into two relaxed slabs, with the film still strained.", "shortest_distance_across_A": "The shortest distance between an atom of the substrate and one of the film.", "interface_dipole_eV": "How far joining raises the film's levels against the substrate's, from where a common vacuum level puts them."}, "search": ["the learned potential PET-MAD, with D3's dispersion, relaxed 32 placings of 2 pairs of endings, and has a work of separation of 0.81 J/m² for this one", "HfZrO₄ ends, before relaxing and in one cell of its face, in O, ZrO at 0.8 Å, HfO at 1.6 Å, O₂ at 2.5 Å (the cut goes through a plane of O₂, and leaves it partly filled, with O)", "SnO ends, before relaxing and in one cell of its face, in Sn, O₂ at 1.2 Å, Sn at 2.3 Å", "HfZrO₄'s indices are on its ordered cell's axes, and its (001) is the (001) face of its parent baddeleyite"], "other_endings": ["in the same DFT with HfZrO₄ ending in O, HfO at 0.8 Å, ZrO at 1.5 Å, O₂ at 2.5 Å (the cut goes through a plane of O₂, and leaves it partly filled, with O), which ranks 0.05 J/m² behind: valence offset +3.09 eV, conduction offset −2.04 eV, dipole −0.88 eV and work of separation 0.83 J/m², with a bare ionisation energy of 8.36 eV for HfZrO₄ and Sn–O nearest across (its joined cell's furthest atom, of O, moved 0.45 Å)"], "bonding": "shortest distance across 2.94 Å (Sn–O, the film's atom first); contacts within 1.17 times their covalent radii and 0.7 Å of both atoms' shortest: Sn–Zr 7.5 per nm² at 3.19–3.24 Å, Sn–Hf 7.5 per nm² at 3.57 Å", "structure": {"cell_A": [[5.118, 0.0, 0.0], [0.012, 5.194, 0.0], [0.0, 0.0, 60.48]], "symbols": "O O Zr Hf O O O O Hf Zr O O O O Zr Hf O O O O Hf Zr O O O O Zr Hf O O O O Hf Zr O O O O Zr Hf O O O O Hf Zr O O Sn O O Sn Sn O O Sn Sn O O Sn Sn O O Sn Sn O O Sn Sn O O Sn Sn O O Sn Sn O O Sn Sn O O Sn Sn O O Sn", "substrate_atoms": 48, "positions_from_the_learned_potential_A": [[2.81, 3.72, 7.78], [5.11, 1.07, 8.13], [1.57, 5.01, 8.68], [3.94, 2.48, 8.96], [0.36, 3.68, 9.44], [2.36, 1.36, 9.85], [2.75, 4.0, 10.36], [4.69, 1.72, 10.89], [1.27, 2.86, 11.27], [3.51, 0.26, 11.65], [0.07, 4.31, 12.01], [1.92, 1.36, 12.61], [2.39, 3.86, 12.92], [4.22, 0.89, 13.6], [0.84, 5.0, 13.88], [3.05, 2.41, 14.31], [4.78, 3.48, 14.58], [1.48, 1.3, 15.29], [1.98, 3.94, 15.5], [3.81, 1.76, 16.21], [0.41, 2.83, 16.48], [2.62, 0.24, 16.91], [4.36, 4.34, 17.19], [1.04, 1.37, 17.9], [1.56, 3.86, 18.11], [3.35, 0.88, 18.83], [5.09, 4.99, 19.1], [2.19, 2.4, 19.53], [3.91, 3.47, 19.81], [0.62, 1.28, 20.51], [1.12, 3.93, 20.73], [2.94, 1.75, 21.43], [4.67, 2.82, 21.71], [1.76, 0.23, 22.14], [3.5, 4.33, 22.41], [0.2, 1.36, 23.12], [0.68, 3.86, 23.41], [2.53, 0.92, 24.01], [4.21, 4.97, 24.36], [1.32, 2.36, 24.75], [3.03, 3.5, 25.11], [4.95, 1.23, 25.69], [0.25, 3.88, 26.15], [2.22, 1.54, 26.56], [3.77, 2.75, 27.0], [1.01, 0.21, 27.37], [2.63, 4.13, 27.9], [4.84, 1.54, 28.28], [5.07, 1.42, 52.7], [3.79, 2.71, 51.48], [3.78, 0.12, 51.48], [2.51, 1.42, 50.28], [5.07, 1.41, 47.5], [3.79, 2.7, 46.3], [3.79, 0.11, 46.3], [2.51, 1.41, 45.1], [5.07, 1.41, 42.56], [3.79, 2.7, 41.36], [3.79, 0.11, 41.36], [2.51, 1.41, 40.16], [5.07, 1.41, 37.63], [3.79, 2.7, 36.42], [3.79, 0.11, 36.43], [2.51, 1.41, 35.23], [5.03, 1.44, 32.45], [3.79, 2.73, 31.13], [3.78, 0.12, 31.21], [2.48, 1.39, 30.04], [2.52, 4.01, 52.7], [1.23, 0.12, 51.48], [1.23, 2.71, 51.48], [5.07, 4.01, 50.28], [2.52, 4.0, 47.5], [1.23, 0.11, 46.3], [1.23, 2.71, 46.3], [5.08, 4.0, 45.1], [2.52, 4.0, 42.56], [1.23, 0.11, 41.36], [1.23, 2.71, 41.36], [5.08, 4.0, 40.16], [2.52, 4.0, 37.63], [1.23, 0.11, 36.42], [1.23, 2.71, 36.43], [5.08, 4.0, 35.23], [2.55, 4.0, 32.45], [1.22, 0.11, 31.39], [1.22, 2.72, 31.28], [5.12, 4.03, 30.07]], "relaxed_positions_A": [[2.81, 3.72, 7.78], [5.11, 1.07, 8.13], [1.57, 5.01, 8.68], [3.94, 2.48, 8.96], [0.36, 3.68, 9.44], [2.36, 1.36, 9.85], [2.75, 4.0, 10.36], [4.69, 1.72, 10.89], [1.27, 2.86, 11.27], [3.51, 0.26, 11.65], [0.07, 4.31, 12.01], [1.92, 1.36, 12.61], [2.39, 3.86, 12.92], [4.22, 0.89, 13.6], [0.84, 5.0, 13.88], [3.05, 2.41, 14.31], [4.78, 3.48, 14.58], [1.48, 1.3, 15.29], [1.98, 3.94, 15.5], [3.81, 1.76, 16.21], [0.41, 2.83, 16.48], [2.62, 0.24, 16.91], [4.36, 4.34, 17.19], [1.04, 1.37, 17.9], [1.56, 3.86, 18.11], [3.35, 0.88, 18.83], [5.09, 4.99, 19.1], [2.19, 2.4, 19.53], [3.91, 3.47, 19.81], [0.62, 1.28, 20.51], [1.12, 3.93, 20.73], [2.94, 1.75, 21.43], [4.67, 2.82, 21.71], [1.76, 0.23, 22.14], [3.5, 4.33, 22.41], [0.2, 1.36, 23.11], [0.69, 3.87, 23.4], [2.53, 0.91, 24.0], [4.22, 4.97, 24.36], [1.33, 2.37, 24.75], [3.04, 3.49, 25.08], [4.95, 1.23, 25.68], [0.26, 3.88, 26.14], [2.22, 1.55, 26.56], [3.78, 2.76, 27.0], [1.01, 0.23, 27.38], [2.64, 4.15, 27.86], [4.82, 1.55, 28.27], [5.06, 1.42, 52.46], [3.78, 2.72, 51.24], [3.77, 0.12, 51.25], [2.5, 1.42, 50.05], [5.06, 1.41, 47.26], [3.78, 2.71, 46.06], [3.78, 0.12, 46.06], [2.5, 1.41, 44.86], [5.06, 1.41, 42.33], [3.78, 2.71, 41.13], [3.78, 0.12, 41.13], [2.5, 1.41, 39.93], [5.06, 1.41, 37.39], [3.78, 2.71, 36.19], [3.78, 0.12, 36.19], [2.5, 1.41, 34.99], [5.02, 1.44, 32.42], [3.78, 2.72, 31.08], [3.78, 0.12, 31.18], [2.47, 1.38, 30.02], [2.5, 4.02, 52.46], [1.21, 0.12, 51.24], [1.22, 2.72, 51.25], [5.06, 4.02, 50.05], [2.51, 4.01, 47.26], [1.22, 0.11, 46.06], [1.22, 2.71, 46.06], [5.07, 4.01, 44.86], [2.51, 4.01, 42.33], [1.22, 0.11, 41.13], [1.22, 2.71, 41.13], [5.07, 4.01, 39.93], [2.51, 4.01, 37.39], [1.22, 0.11, 36.19], [1.22, 2.71, 36.19], [5.07, 4.01, 34.99], [2.54, 3.99, 32.42], [1.22, 0.11, 31.38], [1.22, 2.72, 31.26], [5.12, 4.02, 30.05]], "largest_force_eV_per_A": 0.057}, "notes_on_the_results": {"warnings": ["HfZrO₄'s bare levels, and so the dipole, are those of its partly filled plane, and may be far from a real surface's. So may the line-up, where the crystals hardly bond.", "r²SCAN all but closes SnO's gap, so its edges are less sure."]}, "run_times": ["structure search with the learned potential PET-MAD and D3 (88 atoms): 193 s on 16 vCPUs (AMD EPYC).", "r²SCAN+rVV10 potentials and edges of a bulk crystal in our DFT code, 2 runs (4 to 12 atoms): 6 to 7 s each on 16 vCPUs (AMD EPYC, Intel Xeon).", "HSE06 band edges of a bulk crystal in our DFT code, 2 runs (4 to 12 atoms): 8 to 9 s each on 16 vCPUs (AMD EPYC).", "r²SCAN+rVV10 relaxation of a slab in our DFT code, 5 runs (40 to 88 atoms): 44 to 378 s each on 16 vCPUs (AMD EPYC, Intel Xeon).", "r²SCAN+rVV10 single point of a slab in our DFT code, 5 runs (40 to 88 atoms): 16 to 77 s each on 16 vCPUs (AMD EPYC)."]}